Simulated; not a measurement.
{"formula": "Pt3Ga2", "space_group": "P6_3/mmc", "property": "Bader charges", "method": {"name": "r²SCAN, with Bader's analysis of the density", "program": "our DFT code", "known_error": "In our tests on over 100 crystals, our DFT code's and VASP's mean charges of an element differed by 0.01 e in the median, and by about 0.3 e at most, in perchlorates, where our DFT code's match a calculation with all the electrons."}, "notes": ["Sites are numbered by element in the order of the structure's list, and are given only where an element's atoms differ by 0.05 e or more.", "A Bader charge is not an oxidation state: in a salt it's usually smaller, and in an alloy it also counts how the atoms share the space.", "Our own script averages the atoms' charges, and gives any maximum of the density on a bond between two like atoms of a non-metal or metalloid to those atoms.", "Electrons between the atoms, as in an electride, count as an atom's unless the density has a maximum there.", "The values leave out spin–orbit coupling."], "structure": {"cell": {"a": 5.435, "c": 13.072}, "sites": [["Pt", "12k", 0.1663, 0.3326, 0.0967], ["Ga", "2b", 0, 0, 0.25], ["Ga", "2c", "1/3", "2/3", 0.25], ["Ga", "4f", "1/3", "2/3", 0.5754]], "relaxed_in": "r²SCAN", "starting_structure": "a guess, made by putting other elements into another crystal's structure, and relaxing or resizing it with learned potentials"}, "values": {"mean_charges_e": {"Pt": -0.59, "Ga": 0.88}, "charges_of_unlike_sites_e": {"Ga1": 0.9, "Ga2": 0.91, "Ga3": 0.85}, "mean_basin_volumes_Å3": {"Pt": 19.1, "Ga": 13.2}}, "ground_state": {"method": "r²SCAN", "program": "our DFT code", "energy_above_hull_meV_per_atom": 0, "magnetic_order": "none"}, "notes_on_the_results": {"notes": ["The remaining notes are on the crystal's structure and ground state.", "Spin–orbit coupling takes the ground state's density of states at the Fermi level from 0.12 to 0.15 per eV per atom."]}, "run_times": {"this_property": ["Our DFT code, r²SCAN single point with Bader charges (20 atoms, 324 k-points): 17 s on 16 vCPUs (AMD EPYC)."]}}